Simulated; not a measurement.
{"series": "Core-level shifts of Cl in bulk 2H-MoS₂", "what_changes": "its site, its partner and the charge", "about": "These values are gathered from the members' own records, and the series may have further members that aren't given here. A pair of members is compared in the methods that have both. The methods disagree on it if two put it in opposite orders, each by more than any stated margin, and it's otherwise too close to tell if one is within that margin. Signs are counted likewise. A percentage is null where the mean size is within the margin. Agreement between methods doesn't show that they're right.", "quantities": [{"quantity": "its Cl 2p shift, against the line of Cl_S(+1) in the same crystal, in eV", "methods_and_checks": ["Each is a ΔSCF shift in VASP, with a whole core hole, on r²SCAN's structure in a cell of 120 sites, and is positive for a higher binding energy. A small v is a vacancy. This method missed its lab check: r²SCAN's shifts of hosts' atoms were a mean 56% off those measured for the same bonds at surfaces, at interfaces and in films, mostly too large at charged defects and too small at neutral ones, and its shifts of guests were 89% off. That of Si–H in silicon had the wrong sign, and no metal's line was checked."], "members": [{"member": "C_S–Cl_S(-1)", "note": "The Cl has 3 Mo at 2.56 Å, 1 C at 2.81 Å and 8 S at 3.19 to 3.30 Å. A list of an atom's neighbours stops at twelve or fourteen, and may skip mere contacts, so more atoms can lie within its range of lengths.", "r²SCAN": -1.75, "HSE06": -1.83, "PBEsol": -1.71}, {"member": "Cl_S–H_i(0)", "note": "The Cl has 2 Mo at 2.53 Å and 6 S at 2.85 to 3.26 Å.", "r²SCAN": -1.9, "HSE06": -1.97, "PBEsol": -1.8}, {"member": "Cl_S–N_S(0)", "note": "The Cl has 3 Mo at 2.52 Å, 1 N at 2.75 Å and 6 S at 3.18 to 3.19 Å.", "r²SCAN": -0.92, "HSE06": -0.95, "PBEsol": -0.91}, {"member": "Cl_S–Nb_Mo(0)", "note": "The Cl has 2 Mo at 2.47 Å, 1 Nb at 2.50 Å and 5 S at 3.17 to 3.19 Å.", "r²SCAN": -0.5, "HSE06": -0.52, "PBEsol": -0.49}, {"member": "Cl_S–O_S(+1)", "note": "The Cl has 3 Mo at 2.48 Å, 1 O at 2.74 Å and 6 S at 3.18 Å.", "r²SCAN": -0.13, "HSE06": -0.13, "PBEsol": -0.14}, {"member": "Cl_S–P_S(0)", "note": "The Cl has 3 Mo at 2.46 Å.", "r²SCAN": -0.41, "HSE06": -0.43, "PBEsol": -0.4}, {"member": "Cl_S–Re_Mo(0)", "note": "The Cl has 2 Mo at 2.49 Å, 4 S at 2.97 to 3.21 Å and 1 Re at 3.12 Å.", "r²SCAN": -1.93, "PBEsol": -1.86}, {"member": "Cl_S–Se_S(+1)", "note": "The Cl has 3 Mo at 2.46 Å.", "r²SCAN": 0.04, "HSE06": 0.04, "PBEsol": 0.04}, {"member": "Cl_S–Ta_Mo(0)", "note": "The Cl has 2 Mo at 2.47 Å, 1 Ta at 2.50 Å and 5 S at 3.17 to 3.19 Å.", "r²SCAN": -0.42, "HSE06": -0.44, "PBEsol": -0.41}, {"member": "Cl_S–Ti_Mo(-1)", "note": "The Cl has 1 Ti at 2.47 Å, 2 Mo at 2.47 Å and 2 S at 3.12 to 3.18 Å.", "r²SCAN": -1.13, "HSE06": -1.17, "PBEsol": -1.1}, {"member": "Cl_S–v_Mo(-3)", "note": "The Cl has 2 Mo at 2.45 to 2.46 Å and 5 S at 3.08 to 3.17 Å.", "r²SCAN": -2.92, "HSE06": -3.05, "PBEsol": -2.81}], "agreement": {"margin": 0.1, "all methods": {"on_each_member's_sign": {"agree": 10, "disagree": 0, "too_close_to_tell": 1}, "on_each_pair's_order": {"agree": 50, "disagree": 0, "too_close_to_tell": 5}}, "PBEsol against r²SCAN": {"on_each_member's_sign": {"agree": 10, "disagree": 0, "too_close_to_tell": 1}, "on_each_pair's_order": {"agree": 50, "disagree": 0, "too_close_to_tell": 5}, "mean_difference": 0.0345, "mean_absolute_difference_as_percent_of_the_mean_size": 3.3, "mean_absolute_difference_in_changes_between_members_as_percent_of_their_mean_size": 4.2}, "HSE06 against r²SCAN": {"on_each_member's_sign": {"agree": 9, "disagree": 0, "too_close_to_tell": 1}, "on_each_pair's_order": {"agree": 42, "disagree": 0, "too_close_to_tell": 3}, "mean_difference": -0.041, "mean_absolute_difference_as_percent_of_the_mean_size": 4.1, "mean_absolute_difference_in_changes_between_members_as_percent_of_their_mean_size": 4.2}}}]}